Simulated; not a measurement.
{"property": "segregation of a dopant, solute or vacancy to a planar fault", "host": "Ge", "host_structure": "diamond-cubic", "fault": "coherent twin boundary on (1 1 1)", "guest": "Se on a site of Ge, neutral", "series": ["Guests on sites of Ge at the coherent twin boundary on (1 1 1) in diamond-cubic Ge"], "definition": "A segregation energy is that of the cell with the guest at a site, less that with it at the reference, 7.8 Å from the fault's middle. A negative one means that the fault binds the guest. The record is for this charge alone, which needn't be the stable one.", "method": "r²SCAN in VASP 6.6.1, with plane waves and PAW, in a fixed periodic cell of 240 sites, in which the faults lie 16 Å apart and the guest 13.9 Å from its images. The learned potential PET-MAD, which knows no charge, relaxed 20 starts, with the guest or its neighbours pushed off each site. r²SCAN relaxed every atom, from each ideal site, and from six pushes of the guest or a neighbour, shaken and without symmetry. It took the PAW files Ge and Se, and our own optimiser moved the atoms. Any Bader charges are critic2's, on VASP's grid, and any moments are within the PAW spheres. The plane waves had a cutoff of 350 eV, with Gaussian smearing of 0.01 eV, and energies are taken to zero width. The k-mesh was 2×2×1, shifted off Γ. Each final structure was run with and without spin, unless it had closed shells and a gap of over 0.4 eV, and the lower state kept. HSE06 and PBEsol repeated the main sites as single points on r²SCAN's structures, at 350 and 350 eV. The structures were scaled by 1.004 for PBEsol, which brings the pure host to that functional's own volume. HSE06 began from r²SCAN's spin, at the one k-point (¼, ¼, ¼) and with a coarser grid for the orbitals, and its energies add r²SCAN's change from those to its own mesh and grid. There is no spin–orbit coupling, and no vibration or temperature. Neighbours are listed out to 3.00 Å, or to 1.22 times the nearest one's distance if that is more. The clean fault's and the perfect crystal's values are from smaller cells, with their own meshes and cutoffs.", "known_errors": "No segregation energy has been checked against a measurement. Wider or longer cells moved ten guests' energies by 0.003 eV (3%) on average, and at most by 0.019. A search with about three times the starts, and harder shakes, changed one of 32 cases drawn at random by over 0.01 eV: an interstitial H, by 0.08. None of those guests had a lone pair. Any checks and tests that are quoted were made in another program, our DFT code, on like cells. On 33 cases in semiconductors, the two programs' segregation energies differed on average by 0.005 eV (2%) in r²SCAN and 0.004 (2%) in HSE06, and at most by 0.04 of 1.5 eV.", "segregation_energy_on_the_site_nearest_the_fault's_middle_eV": {"r2SCAN": -0.099, "HSE06": -0.091, "PBEsol": -0.096}, "agreement": "The methods agree on the sign. They span 0.008, or 8% of their mean size.", "lowest_site_near_the_fault": {"height_ang": -2.06, "segregation_energy_eV": {"r2SCAN": -0.195, "HSE06": -0.195, "PBEsol": -0.17}}, "sites": [{"height_ang": -1.24, "segregation_energy_eV": {"r2SCAN": -0.099, "HSE06": -0.091, "PBEsol": -0.096}, "r2SCAN": {"without_the_guest": {"stacking": "hexagonal", "neighbours_ang": "3 Ge at 2.460, 1 Ge at 2.479"}, "neighbours_ang": "1 Ge at 2.619, 2 Ge at 2.624, 1 Ge at 2.662", "move_off_the_site_ang": 0.02, "bader_charge_e": -0.5, "gap_on_a_mesh_that_misses_the_band_edges_eV": 0.29}}, {"height_ang": -2.06, "segregation_energy_eV": {"r2SCAN": -0.195, "HSE06": -0.195, "PBEsol": -0.17}, "r2SCAN": {"without_the_guest": {"stacking": "cubic", "neighbours_ang": "4 Ge at 2.459"}, "neighbours_ang": "1 Ge at 2.604, 2 Ge at 2.644, 1 Ge at 2.648", "move_off_the_site_ang": 0.01, "bader_charge_e": -0.5, "gap_on_a_mesh_that_misses_the_band_edges_eV": 0.39}}, {"height_ang": -4.52, "segregation_energy_eV": {"r2SCAN": 0.033}, "r2SCAN": {"without_the_guest": {"stacking": "cubic", "neighbours_ang": "4 Ge at 2.458"}, "neighbours_ang": "1 Ge at 2.612, 2 Ge at 2.625, 1 Ge at 2.630", "move_off_the_site_ang": 0.01, "bader_charge_e": -0.5, "gap_on_a_mesh_that_misses_the_band_edges_eV": 0.28}}, {"height_ang": -5.33, "segregation_energy_eV": {"r2SCAN": 0.015}, "r2SCAN": {"without_the_guest": {"stacking": "cubic", "neighbours_ang": "4 Ge at 2.459"}, "neighbours_ang": "3 Ge at 2.625, 1 Ge at 2.628", "move_off_the_site_ang": 0.0, "bader_charge_e": -0.5, "gap_on_a_mesh_that_misses_the_band_edges_eV": 0.28}}, {"height_ang": -7.79, "role": "the reference", "stands_at_eV": 0.0, "r2SCAN": {"without_the_guest": {"stacking": "cubic", "neighbours_ang": "4 Ge at 2.459"}, "neighbours_ang": "3 Ge at 2.626, 1 Ge at 2.630", "move_off_the_site_ang": 0.0, "bader_charge_e": -0.5, "gap_on_a_mesh_that_misses_the_band_edges_eV": 0.31}}], "change_in_the_fault's_energy_for_each_percent_of_those_sites_mJ_per_m2": {"about": "It's an estimate for dilute guests spread at random, with no segregation. One part sums the energies on the 6 atomic planes of Ge nearest the fault, and is uncertain by about 1.0, from the reference alone. The other is from the clean fault's energies in our DFT code under biaxial strains of ±2%, as each per cent changes the lattice by +0.169%, taken as alike along all axes.", "r2SCAN": -5.1, "its_parts": {"from_the_sites": -6.0, "from_the_lattice": 0.9}}, "relaxation_volume_at_the_reference_from_the_cell's_pressure_r2SCAN_ang3": 11.6, "clean_fault_r2SCAN": {"energy_mJ_per_m2": 33.8, "expansion_along_the_normal_ang": 0.009, "volume_for_each_site_ang3": 22.92}, "perfect_crystal_r2SCAN": {"space_group": "Fd-3m (227)", "unstrained_cell_to_which_the_indices_refer": {"a_ang": 5.68, "b_ang": 5.68, "c_ang": 5.68, "alpha": 90.0, "beta": 90.0, "gamma": 90.0}, "bulk_modulus_at_fixed_shape_and_sites_GPa": 73, "unstrained_gap_on_its_own_denser_mesh_eV": 0.37}, "structures_r2SCAN": {"about": "The atoms are those nearest the guest, in Å from it, with z along the fault's normal.", "cell_ang": [[12.049, -6.957, 0.0], [0.0, 13.913, 0.0], [0.0, 0.0, 32.812]], "at_a_height_of_-1.24_ang": ["Se 0.000 0.000 0.000", "Ge 2.136 1.234 -0.878", "Ge -0.002 -2.473 -0.879", "Ge -2.142 1.235 -0.878", "Ge 0.001 0.001 2.662", "Ge 4.042 -0.010 -0.006", "Ge 2.011 3.508 -0.005", "Ge 2.009 1.161 -3.318", "Ge -0.004 -2.349 3.299", "Ge 2.026 -3.506 -0.007", "Ge -2.036 1.172 3.299", "Ge -2.036 -3.502 -0.007", "Ge -4.051 -0.011 -0.007", "Ge -2.024 3.510 -0.006", "Ge 2.032 1.174 3.303", "Ge -0.005 -2.331 -3.318", "Ge -2.022 1.162 -3.318"], "at_the_reference": ["Se 0.000 0.000 0.000", "Ge 2.141 1.236 -0.878", "Ge 0.000 0.000 2.626", "Ge -2.146 1.237 -0.878", "Ge -0.002 -2.479 -0.878", "Ge 2.010 3.504 0.008", "Ge 4.039 -0.011 0.008", "Ge 2.009 1.160 -3.312", "Ge -2.034 -3.498 0.007", "Ge 2.026 -3.502 0.007", "Ge -4.046 -0.012 0.007", "Ge -2.020 3.505 0.007", "Ge -2.031 -1.172 3.299", "Ge 2.028 -1.175 3.300", "Ge -0.003 2.344 3.300", "Ge -0.005 -2.331 -3.312", "Ge -2.021 1.161 -3.311"]}, "run_times": ["r²SCAN relaxation of the perfect crystal, in VASP (2 atoms): 169 s on 16 vCPUs (AMD EPYC).", "r²SCAN relaxation of a fault, with single points of it and of the perfect crystal, in VASP (20 atoms): 282 s on 32 vCPUs (AMD EPYC).", "a search of a guest's sites and forms on the learned potential PET-MAD (240 atoms): 71 s on 16 vCPUs (Intel Xeon).", "r²SCAN runs of the wide cell without a guest, in VASP, 2 runs (240 atoms): 761 to 3,998 s each on 32 vCPUs (AMD EPYC).", "r²SCAN relaxation and single point of a guest at one site, in VASP, 35 runs (240 atoms): 2,826 to 7,939 s each on 32 vCPUs (AMD EPYC, Intel Xeon).", "HSE06 single points on r²SCAN's structures, in VASP, 3 runs (240 atoms): 5,405 to 6,860 s each on 32 vCPUs (AMD EPYC).", "PBEsol search for the perfect crystal's volume, in VASP (2 atoms): 15 s on 16 vCPUs (AMD EPYC).", "PBEsol single points on r²SCAN's structures, in VASP, 3 runs (240 atoms): 1,527 to 1,645 s each on 32 vCPUs (AMD EPYC)."]}